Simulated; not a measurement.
{"material": "F-43m SiC(110) on I4/m Ga₂Te₅(100)", "family": "junctions of semiconductors and insulators", "design": {"substrate": "Ga2Te5", "film": "SiC", "fit": 1}, "method": "One abrupt interface between two stoichiometric slabs in vacuum, at 0 K, with the film strained to the substrate. Indices are on the axes of each space group's standard setting. Each crystal was relaxed beforehand in r²SCAN+rVV10 in VASP. The learned potential PET-MAD ranked its faces and endings, and with D3 chose the arrangement, and but for magnetic metals and some other magnets set the film's thinning and inner displacements and each slab's far face, which DFT holds as they are. r²SCAN+rVV10 in our DFT code (PAW, 480 eV, dipole correction) relaxed up to 6 Å on each side of the interface, and the same atoms of each slab alone, for up to three pairs of endings. The values are those of the pair with the highest work of separation less the cost of its two cuts, which is the potential's less what the bare slabs gain in DFT. Band edges are those of the unstrained bulk crystals in HSE06, plus any spin–orbit shift from r²SCAN in VASP, lined up by the atoms' potentials in each slab's middle, and followed to the interface along any field there.", "check_against_measurements": {"summary": "The valence offsets were compared with published measurements on 103 pairs, whatever face was measured, and the conduction offsets on 40, many of them derived from measured gaps. They were 0.91 and 0.93 eV off (root mean square). Half of the valence offsets were within 0.38 eV, but 19 missed by over 1 eV, and the worst by 3.9 eV. Sorted afterwards, those with a face that is said to be made neutral by a partly filled plane, or with a warning of a field, did no better than predicting no change, and those with a gap of over 6 eV were about 1.2 eV off. The work and the dipole are unchecked. About a fifth of the library was added after this comparison: most of its magnets, ordered alloys and semimetals, every crystal of over 24 atoms, and those with Pr, Nd or a noble gas.", "properties": {"valence offset": {"bar": "missed, with a mean error in a change of 0.92 eV, against a bar of 0.35 and 1.76 for predicting no change", "least_change_taken_as_resolved": "0.95 eV"}, "conduction offset": {"bar": "missed, with a mean error in a change of 0.70 eV, against a bar of 0.35 and 1.42 for predicting no change", "least_change_taken_as_resolved": "0.95 eV"}}}, "known_limit": "Our DFT code often warns that a k-mesh, which is shifted off Γ, lacks the crystal's symmetry. For 107 bulk crystals with that warning, the HSE06 gaps were within 0.1 eV of VASP's. Its effect on the slabs is untested.", "warnings": ["Nothing tests how far the two crystals would react in time, or whether this interface could be grown. Other faces, endings or oxygen contents can give very different values."], "caution": "Some of these results are doubtful; see the notes after them.", "substrate": {"formula": "Ga2Te5", "space_group": "I4/m", "lattice_lengths_A": [8.016, 8.016, 6.861], "face": "(100)", "cells_in_the_ending": 1, "outer_planes_before_relaxing": "Te₂, Ga₂Te at 1.5 Å, Te₂ at 2.9 Å", "on_the_relaxed_bare_face": "each element's outermost atom lies at a depth of 0.0 Å for Te and 1.4 Å for Ga", "hse06_gap_eV": 1.5, "r2scan_rvv10_gap_without_spin_orbit_coupling_eV": 1.18, "spin_orbit_coupling_included": true, "bare_ionisation_energy_eV": 5.9, "bare_electron_affinity_eV": 4.4}, "film": {"formula": "SiC", "space_group": "F-43m", "lattice_lengths_A": [4.35, 4.35, 4.35], "face": "(110)", "cells_in_the_ending": 1, "outer_planes_before_relaxing": "SiC, SiC at 1.5 Å", "on_the_relaxed_bare_face": "each element's outermost atom lies at a depth of 0.0 Å for C and 0.2 Å for Si", "note": "The lattice lengths are the unstrained crystal's, and the bare levels the strained film's.", "hse06_gap_eV": 2.22, "r2scan_rvv10_gap_without_spin_orbit_coupling_eV": 1.68, "spin_orbit_coupling_included": false, "bare_ionisation_energy_eV": 6.82, "bare_electron_affinity_eV": 4.59}, "fit": "8 cells of SiC(110) on 2 of Ga₂Te₅(100), with [3-3-2] along [01-1], in 110.0 Å² and 276 atoms; the film is strained by +3.9% and −1.1% in the plane and −0.1% along its normal", "values": {"valence_offset_eV": -0.9, "conduction_offset_eV": -0.17, "work_of_separation_J_per_m2": 1.03, "shortest_distance_across_A": 2.04, "interface_dipole_eV": 0.03, "alignment": "staggered (type II), with the lower conduction edge in SiC and the higher valence edge in Ga₂Te₅"}, "standard_errors": {}, "definitions": {"valence_offset_eV": "The film's valence edge less the substrate's.", "conduction_offset_eV": "The film's conduction edge less the substrate's.", "work_of_separation_J_per_m2": "The energy to part the interface into two relaxed slabs, with the film still strained.", "shortest_distance_across_A": "The shortest distance between an atom of the substrate and one of the film.", "interface_dipole_eV": "How far joining raises the film's levels against the substrate's, from where a common vacuum level puts them."}, "search": ["the learned potential PET-MAD, with D3's dispersion, relaxed 32 placings, and has a work of separation of 0.91 J/m² for this one", "Ga₂Te₅ ends, before relaxing and in one cell of its face, in Te₂, Ga₂Te at 1.5 Å, Te₂ at 2.9 Å", "SiC ends, before relaxing and in one cell of its face, in SiC, SiC at 1.5 Å"], "other_endings": [], "bonding": "shortest distance across 2.04 Å (C–Ga, the film's atom first); contacts within 1.17 times their covalent radii and 0.7 Å of both atoms' shortest: C–Ga 0.9 per nm² at 2.04 Å, C–Te 2.7 per nm² at 2.19–2.22 Å, Si–Ga 1.8 per nm² at 2.46–2.53 Å, Si–Te 3.6 per nm² at 2.53–2.79 Å", "structure": {"cell_A": [[6.861, 8.016, 0.0], [-6.861, 8.016, 0.0], [0.0, 0.0, 56.0]], "symbols": "Te Te Ga Ga Te Te Te Te Te Ga Ga Te Te Te Te Te Ga Ga Te Te Te Te Te Ga Ga Te Te Te Te Te Ga Ga Te Te Te Te Te Ga Ga Te Te Te Te Te Ga Ga Te Te Te Te Te Ga Ga Te Te Te Te Te Ga Ga Te Te Te Te Te Ga Ga Te Te Te Te Te Ga Ga Te Te Te Te Te Ga Ga Te Te Te Si C Si C Si C Si C Si C Si C Si C Si C Si C Si C Si C Si C Si C Si C Si C Si C Si C Si C Si C Si C Si C Si C Si C Si C Si C Si C Si C Si C Si C Si C Si C Si C Si C Si C Si C Si C Si C Si C Si C Si C Si C Si C Si C Si C Si C Si C Si C Si C Si C Si C Si C Si C Si C Si C Si C Si C Si C Si C Si C Si C Si C Si C Si C Si C Si C Si C Si C Si C Si C Si C Si C Si C Si C Si C Si C Si C Si C Si C Si C Si C Si C Si C Si C Si C Si C Si C Si C Si C Si C Si C Si C Si C Si C Si C Si C Si C", "substrate_atoms": 84, "positions_from_the_learned_potential_A": [[-3.43, 9.3, 7.35], [-0.0, 6.47, 7.27], [-5.19, 7.83, 8.67], [-1.67, 7.83, 8.68], [-3.43, 11.84, 8.95], [-0.0, 9.4, 10.06], [3.43, 6.61, 10.27], [-0.0, 5.33, 11.22], [-3.43, 10.47, 11.36], [-1.72, 12.02, 12.71], [1.72, 4.01, 12.71], [0.0, 0.0, 12.71], [3.43, 5.49, 14.08], [-0.0, 2.64, 14.2], [-3.43, 9.38, 15.23], [-0.0, 6.53, 15.36], [-5.15, 8.02, 16.72], [-1.72, 8.02, 16.72], [3.43, 4.01, 16.72], [-0.0, 1.48, 18.08], [3.43, 6.65, 18.2], [0.0, 5.37, 19.24], [-3.43, 10.54, 19.36], [-1.72, 12.02, 20.73], [1.72, 4.01, 20.73], [0.0, 0.0, 20.73], [3.43, 5.49, 22.09], [0.0, 2.64, 22.21], [-3.43, 9.38, 23.25], [-0.0, 6.53, 23.37], [-5.15, 8.02, 24.74], [-1.72, 8.02, 24.74], [3.43, 4.01, 24.74], [0.0, 1.47, 26.18], [3.45, 6.66, 26.13], [0.18, 5.24, 28.28], [-3.55, 10.62, 27.47], [-2.14, 12.53, 28.43], [1.78, 4.6, 30.38], [0.07, 15.64, 28.27], [3.44, 6.5, 29.71], [1.01, 1.71, 30.31], [3.43, 9.3, 7.35], [-0.0, 14.49, 7.27], [1.67, 7.83, 8.67], [5.19, 7.83, 8.68], [3.43, 11.84, 8.95], [-0.0, 1.38, 10.06], [-3.43, 6.61, 10.27], [-0.0, 13.35, 11.22], [3.43, 10.47, 11.36], [-1.72, 4.01, 12.71], [1.72, 12.02, 12.71], [0.0, 8.02, 12.71], [-3.43, 5.49, 14.08], [-0.0, 10.66, 14.2], [3.43, 9.38, 15.23], [-0.0, 14.55, 15.36], [1.72, 8.02, 16.72], [5.15, 8.02, 16.72], [3.43, 12.02, 16.72], [0.0, 9.5, 18.08], [-3.43, 6.65, 18.2], [0.0, 13.39, 19.24], [3.43, 10.54, 19.36], [-1.72, 4.01, 20.73], [1.72, 12.02, 20.73], [0.0, 8.02, 20.73], [-3.43, 5.49, 22.09], [-0.0, 10.66, 22.21], [3.43, 9.38, 23.25], [-0.0, 14.55, 23.37], [1.72, 8.02, 24.74], [5.15, 8.02, 24.74], [-3.43, 4.01, 24.74], [0.03, 9.31, 26.37], [-3.44, 6.68, 26.19], [-0.01, 13.09, 26.85], [3.59, 10.64, 27.93], [-1.87, 4.16, 29.61], [1.73, 12.27, 28.73], [-0.52, 7.69, 29.37], [-3.54, 6.28, 29.68], [-0.47, 11.72, 30.39], [-2.38, 5.97, 48.51], [-1.17, 7.26, 48.73], [-0.03, 7.02, 47.29], [-3.71, 6.26, 47.26], [-2.6, 6.02, 45.69], [-1.1, 7.26, 45.71], [-0.03, 7.02, 44.17], [-3.68, 6.26, 44.17], [-2.6, 6.02, 42.64], [-1.11, 7.26, 42.64], [-0.03, 7.02, 41.1], [-3.68, 6.25, 41.1], [-2.6, 6.02, 39.57], [-1.11, 7.26, 39.57], [-0.03, 7.02, 38.03], [-3.68, 6.25, 38.03], [-2.6, 6.02, 36.48], [-1.11, 7.26, 36.48], [-0.03, 7.04, 34.92], [-3.68, 6.26, 34.93], [-2.62, 6.06, 33.34], [-1.12, 7.28, 33.32], [0.1, 7.01, 31.86], [-3.93, 6.34, 31.86], [1.05, 1.96, 48.51], [2.26, 3.25, 48.73], [-3.46, 11.03, 47.29], [-0.28, 2.25, 47.26], [0.83, 2.01, 45.69], [2.33, 3.25, 45.71], [-3.46, 11.03, 44.17], [-0.25, 2.25, 44.17], [0.83, 2.01, 42.64], [2.32, 3.25, 42.64], [-3.46, 11.03, 41.1], [-0.25, 2.25, 41.1], [0.83, 2.01, 39.57], [2.32, 3.25, 39.57], [-3.46, 11.03, 38.03], [-0.25, 2.25, 38.03], [0.83, 2.01, 36.51], [2.31, 3.24, 36.5], [-3.45, 11.04, 34.97], [-0.27, 2.24, 34.98], [0.84, 2.04, 33.5], [2.3, 3.27, 33.45], [-3.41, 11.08, 31.95], [-0.3, 2.25, 31.97], [3.62, 10.98, 48.51], [-2.03, 4.26, 48.73], [-0.89, 4.02, 47.29], [2.29, 11.27, 47.26], [3.41, 11.03, 45.69], [-1.96, 4.25, 45.71], [-0.89, 4.02, 44.17], [2.32, 11.27, 44.17], [3.4, 11.03, 42.64], [-1.96, 4.25, 42.64], [-0.89, 4.01, 41.1], [2.32, 11.26, 41.1], [3.4, 11.03, 39.57], [-1.96, 4.25, 39.57], [-0.89, 4.01, 38.03], [2.32, 11.26, 38.03], [3.4, 11.03, 36.51], [-1.97, 4.26, 36.49], [-0.91, 4.01, 34.94], [2.34, 11.26, 34.97], [3.39, 11.03, 33.39], [-1.99, 4.27, 33.35], [-0.88, 4.03, 31.84], [2.29, 11.27, 31.97], [0.19, 14.99, 48.51], [-5.46, 8.26, 48.73], [-4.32, 8.02, 47.29], [5.72, 7.26, 47.26], [-0.02, 15.04, 45.69], [-5.39, 8.26, 45.71], [-4.32, 8.02, 44.17], [5.75, 7.26, 44.17], [-0.03, 15.04, 42.64], [-5.39, 8.26, 42.64], [-4.32, 8.02, 41.1], [5.75, 7.26, 41.1], [-0.03, 15.04, 39.57], [-5.39, 8.26, 39.57], [-4.32, 8.02, 38.03], [5.75, 7.26, 38.03], [-0.03, 15.04, 36.51], [-5.39, 8.25, 36.49], [-4.28, 8.05, 34.97], [5.74, 7.25, 35.0], [-0.02, 15.04, 33.47], [-5.44, 8.29, 33.51], [-4.33, 8.2, 31.99], [5.77, 7.25, 31.99], [2.77, 7.98, 48.51], [3.98, 9.27, 48.73], [5.12, 9.03, 47.29], [1.44, 8.27, 47.26], [2.55, 8.02, 45.69], [4.04, 9.26, 45.71], [5.12, 9.03, 44.17], [1.46, 8.26, 44.17], [2.55, 8.02, 42.64], [4.04, 9.26, 42.64], [5.12, 9.02, 41.1], [1.47, 8.26, 41.1], [2.55, 8.02, 39.57], [4.04, 9.26, 39.57], [5.12, 9.02, 38.03], [1.47, 8.26, 38.03], [2.53, 8.02, 36.49], [4.01, 9.25, 36.52], [5.11, 9.02, 35.03], [1.46, 8.26, 34.94], [2.52, 8.02, 33.36], [4.02, 9.26, 33.43], [5.33, 8.92, 32.21], [1.4, 8.28, 31.94], [-0.67, 11.98, 48.51], [0.55, 13.27, 48.73], [1.69, 13.03, 47.29], [-2.0, 12.27, 47.26], [-0.88, 12.03, 45.69], [0.61, 13.27, 45.71], [1.69, 13.03, 44.17], [-1.97, 12.27, 44.17], [-0.89, 12.03, 42.64], [0.61, 13.27, 42.64], [1.69, 13.03, 41.1], [-1.96, 12.27, 41.1], [-0.89, 12.03, 39.57], [0.61, 13.27, 39.57], [1.69, 13.03, 38.03], [-1.96, 12.27, 38.03], [-0.87, 12.04, 36.52], [0.61, 13.28, 36.5], [1.71, 13.03, 35.0], [-1.95, 12.28, 35.01], [-0.86, 12.03, 33.52], [0.6, 13.28, 33.48], [1.7, 12.95, 32.03], [-1.94, 12.27, 32.02], [1.91, 4.97, 48.51], [3.12, 6.26, 48.73], [4.26, 6.02, 47.29], [0.58, 5.26, 47.26], [1.69, 5.02, 45.69], [3.18, 6.25, 45.71], [4.26, 6.02, 44.17], [0.6, 5.25, 44.17], [1.69, 5.02, 42.64], [3.18, 6.25, 42.64], [4.26, 6.02, 41.1], [0.61, 5.25, 41.1], [1.69, 5.02, 39.57], [3.18, 6.25, 39.57], [4.26, 6.02, 38.03], [0.61, 5.25, 38.03], [1.68, 5.01, 36.5], [3.17, 6.26, 36.51], [4.24, 6.01, 34.97], [0.59, 5.26, 34.96], [1.66, 5.02, 33.42], [3.17, 6.24, 33.39], [4.4, 6.05, 31.96], [0.59, 5.23, 31.86], [-1.52, 8.98, 48.51], [-0.31, 10.27, 48.73], [0.83, 10.03, 47.29], [-2.85, 9.27, 47.26], [-1.74, 9.02, 45.69], [-0.25, 10.26, 45.71], [0.83, 10.03, 44.17], [-2.83, 9.26, 44.17], [-1.74, 9.02, 42.64], [-0.25, 10.26, 42.64], [0.83, 10.03, 41.1], [-2.82, 9.26, 41.1], [-1.74, 9.02, 39.57], [-0.25, 10.26, 39.57], [0.83, 10.03, 38.03], [-2.82, 9.26, 38.03], [-1.72, 9.03, 36.5], [-0.24, 10.27, 36.49], [0.84, 10.03, 34.96], [-2.79, 9.27, 34.97], [-1.74, 9.07, 33.36], [-0.24, 10.27, 33.44], [0.97, 10.02, 32.01], [-2.89, 9.33, 31.96]], "relaxed_positions_A": [[-3.43, 9.3, 7.35], [-0.0, 6.47, 7.27], [-5.19, 7.83, 8.67], [-1.67, 7.83, 8.68], [-3.43, 11.84, 8.95], [-0.0, 9.4, 10.06], [3.43, 6.61, 10.27], [-0.0, 5.33, 11.22], [-3.43, 10.47, 11.36], [-1.72, 12.02, 12.71], [1.72, 4.01, 12.71], [0.0, 0.0, 12.71], [3.43, 5.49, 14.08], [0.0, 2.64, 14.2], [-3.43, 9.38, 15.23], [0.0, 6.53, 15.36], [-5.15, 8.02, 16.72], [-1.72, 8.02, 16.72], [3.43, 4.01, 16.72], [0.0, 1.48, 18.08], [3.43, 6.65, 18.2], [0.0, 5.37, 19.24], [-3.43, 10.54, 19.36], [-1.72, 12.02, 20.73], [1.72, 4.01, 20.73], [0.0, 0.0, 20.73], [3.43, 5.49, 22.09], [0.0, 2.64, 22.21], [-3.43, 9.38, 23.25], [0.0, 6.53, 23.37], [-5.15, 8.02, 24.74], [-1.72, 8.02, 24.74], [3.43, 4.01, 24.74], [-0.03, 1.5, 26.13], [3.44, 6.64, 26.14], [0.3, 5.03, 28.32], [-3.59, 10.65, 27.37], [-2.2, 12.58, 28.3], [2.0, 4.49, 30.51], [0.06, 15.65, 28.23], [3.52, 6.55, 29.7], [1.07, 1.54, 30.31], [3.43, 9.3, 7.35], [-0.0, 14.49, 7.27], [1.67, 7.83, 8.67], [5.19, 7.83, 8.68], [3.43, 11.84, 8.95], [-0.0, 1.38, 10.06], [-3.43, 6.61, 10.27], [-0.0, 13.35, 11.22], [3.43, 10.47, 11.36], [-1.72, 4.01, 12.71], [1.72, 12.02, 12.71], [0.0, 8.02, 12.71], [-3.43, 5.49, 14.08], [0.0, 10.66, 14.2], [3.43, 9.38, 15.23], [0.0, 14.55, 15.36], [1.72, 8.02, 16.72], [5.15, 8.02, 16.72], [3.43, 12.02, 16.72], [0.0, 9.5, 18.08], [-3.43, 6.65, 18.2], [0.0, 13.39, 19.24], [3.43, 10.54, 19.36], [-1.72, 4.01, 20.73], [1.72, 12.02, 20.73], [0.0, 8.02, 20.73], [-3.43, 5.49, 22.09], [0.0, 10.66, 22.21], [3.43, 9.38, 23.25], [0.0, 14.55, 23.37], [1.72, 8.02, 24.74], [5.15, 8.02, 24.74], [-3.43, 4.01, 24.74], [0.01, 9.39, 26.13], [-3.43, 6.64, 26.19], [0.04, 13.03, 26.97], [3.27, 10.71, 28.23], [-1.87, 4.07, 29.71], [1.52, 12.46, 29.28], [-0.52, 7.48, 29.49], [-3.33, 6.34, 29.73], [-0.71, 11.21, 30.33], [-2.24, 5.99, 48.54], [-1.02, 7.28, 48.76], [0.12, 7.04, 47.32], [-3.57, 6.28, 47.29], [-2.45, 6.04, 45.72], [-0.96, 7.28, 45.74], [0.12, 7.04, 44.2], [-3.54, 6.28, 44.2], [-2.46, 6.04, 42.67], [-0.96, 7.28, 42.67], [0.12, 7.04, 41.14], [-3.53, 6.27, 41.14], [-2.46, 6.04, 39.6], [-0.96, 7.28, 39.6], [0.12, 7.04, 38.06], [-3.53, 6.27, 38.06], [-2.45, 6.04, 36.51], [-0.96, 7.28, 36.51], [0.11, 7.05, 34.96], [-3.52, 6.28, 34.95], [-2.44, 6.06, 33.38], [-0.97, 7.28, 33.37], [0.27, 7.02, 31.92], [-3.7, 6.38, 31.9], [1.2, 1.99, 48.54], [2.41, 3.27, 48.76], [-3.31, 11.05, 47.32], [-0.13, 2.27, 47.29], [0.98, 2.03, 45.72], [2.47, 3.27, 45.74], [-3.31, 11.05, 44.2], [-0.11, 2.27, 44.2], [0.98, 2.03, 42.67], [2.47, 3.27, 42.67], [-3.31, 11.05, 41.14], [-0.1, 2.27, 41.14], [0.98, 2.03, 39.6], [2.47, 3.27, 39.6], [-3.31, 11.05, 38.06], [-0.1, 2.27, 38.06], [0.98, 2.03, 36.54], [2.47, 3.27, 36.53], [-3.31, 11.04, 35.0], [-0.13, 2.29, 35.02], [0.99, 2.05, 33.54], [2.44, 3.28, 33.5], [-3.33, 11.09, 31.94], [-0.14, 2.21, 32.0], [3.77, 11.0, 48.54], [-1.88, 4.28, 48.76], [-0.74, 4.04, 47.32], [2.44, 11.29, 47.29], [3.55, 11.05, 45.72], [-1.82, 4.27, 45.74], [-0.74, 4.04, 44.2], [2.47, 11.29, 44.2], [3.55, 11.05, 42.67], [-1.82, 4.27, 42.67], [-0.74, 4.03, 41.14], [2.47, 11.28, 41.14], [3.55, 11.05, 39.6], [-1.82, 4.27, 39.6], [-0.74, 4.03, 38.06], [2.47, 11.28, 38.06], [3.55, 11.05, 36.53], [-1.83, 4.27, 36.52], [-0.76, 4.06, 34.98], [2.49, 11.28, 34.99], [3.55, 11.06, 33.41], [-1.84, 4.28, 33.41], [-0.74, 4.01, 31.89], [2.45, 11.29, 31.96], [0.34, 15.01, 48.54], [-5.31, 8.28, 48.76], [-4.17, 8.04, 47.32], [5.87, 7.28, 47.29], [0.12, 15.06, 45.72], [-5.25, 8.28, 45.74], [-4.17, 8.04, 44.2], [5.9, 7.28, 44.2], [0.12, 15.06, 42.67], [-5.25, 8.28, 42.67], [-4.17, 8.04, 41.14], [5.9, 7.28, 41.14], [0.12, 15.06, 39.6], [-5.25, 8.28, 39.6], [-4.17, 8.04, 38.06], [5.9, 7.28, 38.06], [0.12, 15.06, 36.53], [-5.25, 8.28, 36.53], [-4.15, 8.05, 35.01], [5.91, 7.27, 35.01], [0.13, 15.07, 33.46], [-5.27, 8.3, 33.51], [-4.15, 8.21, 32.03], [5.93, 7.26, 31.97], [2.91, 8.0, 48.54], [4.12, 9.29, 48.76], [5.26, 9.05, 47.32], [1.58, 8.29, 47.29], [2.69, 8.04, 45.72], [4.19, 9.28, 45.74], [5.26, 9.05, 44.2], [1.61, 8.28, 44.2], [2.69, 8.04, 42.67], [4.18, 9.28, 42.67], [5.26, 9.04, 41.14], [1.61, 8.28, 41.14], [2.69, 8.04, 39.6], [4.18, 9.28, 39.6], [5.26, 9.04, 38.06], [1.61, 8.28, 38.06], [2.68, 8.03, 36.53], [4.17, 9.28, 36.54], [5.26, 9.03, 35.03], [1.63, 8.25, 34.99], [2.69, 8.01, 33.4], [4.16, 9.28, 33.46], [5.43, 8.92, 32.21], [1.6, 8.28, 31.94], [-0.52, 12.01, 48.54], [0.69, 13.29, 48.76], [1.83, 13.05, 47.32], [-1.85, 12.29, 47.29], [-0.74, 12.05, 45.72], [0.76, 13.29, 45.74], [1.83, 13.05, 44.2], [-1.82, 12.29, 44.2], [-0.74, 12.05, 42.67], [0.75, 13.29, 42.67], [1.83, 13.05, 41.14], [-1.82, 12.29, 41.14], [-0.74, 12.05, 39.6], [0.75, 13.29, 39.6], [1.83, 13.05, 38.06], [-1.82, 12.29, 38.06], [-0.73, 12.05, 36.53], [0.76, 13.29, 36.52], [1.85, 13.04, 34.99], [-1.81, 12.28, 35.0], [-0.7, 12.02, 33.5], [0.74, 13.29, 33.45], [1.91, 13.0, 32.03], [-1.77, 12.23, 31.98], [2.05, 4.99, 48.54], [3.26, 6.28, 48.76], [4.41, 6.04, 47.32], [0.72, 5.28, 47.29], [1.84, 5.04, 45.72], [3.33, 6.27, 45.74], [4.4, 6.04, 44.2], [0.75, 5.27, 44.2], [1.83, 5.04, 42.67], [3.33, 6.27, 42.67], [4.41, 6.04, 41.14], [0.75, 5.27, 41.14], [1.83, 5.04, 39.6], [3.33, 6.27, 39.6], [4.41, 6.04, 38.06], [0.75, 5.27, 38.06], [1.83, 5.04, 36.53], [3.33, 6.27, 36.52], [4.41, 6.03, 34.98], [0.74, 5.28, 35.0], [1.82, 5.03, 33.46], [3.34, 6.23, 33.41], [4.59, 6.04, 31.94], [0.73, 5.2, 31.94], [-1.38, 9.0, 48.54], [-0.17, 10.29, 48.76], [0.97, 10.05, 47.32], [-2.71, 9.29, 47.29], [-1.59, 9.05, 45.72], [-0.1, 10.28, 45.74], [0.97, 10.05, 44.2], [-2.68, 9.28, 44.2], [-1.6, 9.04, 42.67], [-0.1, 10.28, 42.67], [0.98, 10.05, 41.14], [-2.68, 9.28, 41.14], [-1.6, 9.04, 39.6], [-0.1, 10.28, 39.6], [0.98, 10.05, 38.06], [-2.68, 9.28, 38.06], [-1.6, 9.04, 36.52], [-0.1, 10.28, 36.53], [0.99, 10.02, 35.0], [-2.66, 9.28, 34.99], [-1.61, 9.06, 33.38], [-0.1, 10.27, 33.47], [1.14, 10.02, 32.05], [-2.75, 9.35, 31.94]], "largest_force_eV_per_A": 0.075}, "notes_on_the_results": {"warnings": ["The joined cell has rearranged, moving an atom of Ga in Ga₂Te₅ by 1.9 Å, and another search could end elsewhere."]}, "run_times": ["structure search with the learned potential PET-MAD and D3 (276 atoms): 1,319 s on 16 vCPUs (Intel Xeon).", "r²SCAN+rVV10 potentials and edges of a bulk crystal in our DFT code, 2 runs (2 to 7 atoms): 6 to 7 s each on 16 vCPUs (Intel Xeon).", "HSE06 band edges of a bulk crystal in our DFT code, 2 runs (2 to 7 atoms): 8 s each on 16 vCPUs (AMD EPYC, Intel Xeon).", "r²SCAN+rVV10 relaxation of a slab in our DFT code, 4 runs (84 to 276 atoms): 85 to 3,649 s each on 16 vCPUs (AMD EPYC, Intel Xeon).", "r²SCAN+rVV10 single point of a slab in our DFT code, 3 runs (84 to 276 atoms): 61 to 441 s each on 16 vCPUs (Intel Xeon)."]}